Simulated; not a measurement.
{"formula": "La17Al4Ge9N33", "space_group": "F-43m", "property": "band gap", "method": {"name": "HSE06, without phonons or spin–orbit coupling, but for the values that name the coupling", "program": "dft", "known_error": "In our tests on 150 semiconductors to which it gave 1 to 4 eV, HSE06 missed the measured gap by 0.3 eV on average, and was up to about 1 eV too narrow in ionic ones."}, "values": {"band_gap_eV": 2.83, "gap_type": "direct", "valence_top_at": "Γ", "conduction_bottom_at": "Γ", "least_direct_gap_eV": 2.83, "band_gap_with_spin_orbit_eV": 2.83}, "structure": {"cell": {"a": 15.658}, "sites": [["La", "4a", 0, 0, 0], ["La", "16e", 0.8366, 0.8366, 0.8366], ["La", "24f", 0.2419, 0, 0], ["La", "24g", 0.0428, 0.25, 0.25], ["Al", "16e", 0.4289, 0.4289, 0.4289], ["Ge", "4c", 0.25, 0.25, 0.25], ["Ge", "16e", 0.1153, 0.1153, 0.1153], ["Ge", "16e", 0.6149, 0.6149, 0.6149], ["N", "4b", 0.5, 0.5, 0.5], ["N", "16e", 0.1838, 0.1838, 0.1838], ["N", "16e", 0.682, 0.682, 0.682], ["N", "48h", 0.1393, 0.1393, 0.0029], ["N", "48h", 0.1394, 0.1394, 0.5]], "relaxed_in": "r²SCAN", "starting_structure": "a guess, made by putting other elements into another crystal's structure, and relaxing or resizing it with learned potentials"}, "ground_state": {"method": "r²SCAN", "program": "dft", "energy_above_hull_meV_per_atom": 0, "band_gap_eV": 2.3, "magnetic_order": "none"}, "notes_on_the_results": {"notes": ["Spin–orbit coupling doesn't change the gap in r²SCAN on this structure, and so is taken not to change HSE06's."]}, "run_times": {"this_property": ["HSE06 single point with band energies (63 atoms, 2×2×2 k-mesh, bands at 1 k-point): 36 s on 32 vCPUs (AMD EPYC).", "r²SCAN+SOC single point with band energies (63 atoms, 2×2×2 k-mesh, with a search for the band edges over many further k-points): 4.7 min on 16 vCPUs (AMD EPYC).", "Together these used 95 vCPU-minutes.", "Of these, the runs added for a study of the band edges with spin–orbit coupling (methods run: r²SCAN+SOC) used 75 vCPU-minutes.", "A calculation may also rest on runs that weren't added for it."]}}